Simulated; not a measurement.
{"formula": "Ce5CmN6", "space_group": "C2/m", "property": "Bader charges", "method": {"name": "r²SCAN, with Bader's analysis of the density", "program": "our DFT code", "known_error": "In our tests on over 100 crystals, our DFT code's and VASP's mean charges of an element differed by 0.01 e in the median, and by about 0.3 e at most, in perchlorates, where our DFT code's match a calculation with all the electrons."}, "notes": ["A Bader charge is not an oxidation state: in a salt it's usually smaller, and in an alloy it also counts how the atoms share the space.", "Our own script averages the atoms' charges, and gives any maximum of the density on a bond between two like atoms of a non-metal or metalloid to those atoms.", "Electrons between the atoms, as in an electride, count as an atom's unless the density has a maximum there.", "The values leave out spin–orbit coupling.", "The remaining notes are on the crystal's structure and ground state.", "Nearly all the compounds of Cm from which the hull is built are copies of like elements' compounds, so a missing competing phase is likelier than usual.", "r²SCAN leaves the 4f electron of trivalent Ce at the Fermi level, which can make an insulator a metal. A partly filled 4f shell has several states in r²SCAN, and a calculation can end in one that is up to 0.1 eV per atom above the lowest.", "r²SCAN can give a metal moments that are too large, or that the real one lacks, and can choose the wrong order."], "caution": "The crystal's structure or ground state is in some doubt; see the notes after the results.", "structure": {"cell": {"a": 6.212, "b": 10.754, "c": 6.211, "beta": 109.48}, "sites": [["Ce", "2a", 0, 0, 0], ["Ce", "4g", 0, 0.3335, 0], ["Ce", "4h", 0, 0.1667, 0.5], ["Cm", "2d", 0, 0.5, 0.5], ["N", "4i", 0.2498, 0, 0.7513], ["N", "8j", 0.2507, 0.3328, 0.7507]], "relaxed_in": "r²SCAN", "starting_structure": "a guess, made by putting other elements into another crystal's structure, with its cell estimated from like compounds, by learned potentials and a fit to DFT's volumes"}, "values": {"mean_charges_e": {"Ce": 1.77, "Cm": 1.68, "N": -1.76}, "mean_basin_volumes_Å3": {"Ce": 18.0, "Cm": 18.3, "N": 14.5}}, "ground_state": {"method": "r²SCAN", "program": "our DFT code", "energy_above_hull_meV_per_atom": 4, "magnetic_order": "ferrimagnetic", "kind_of_order_is_decided_in_this_method": false}, "notes_on_the_results": {"notes": ["The remaining notes are on the crystal's structure and ground state.", "The magnetic order is undecided, since the lowest states are too close to rank with confidence."]}, "run_times": {"this_property": ["Our DFT code, r²SCAN single point with Bader charges (12 atoms, 8×8×8 k-mesh, spin-polarised): 3.2 min on 16 vCPUs (Intel Xeon)."]}}